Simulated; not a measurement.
{"material": "I4₁/a BaWO₄(001) on I4mm Pb₂ZrTiO₆(110) [perovskite (100)]", "family": "junctions of semiconductors and insulators", "design": {"substrate": "Pb2ZrTiO6", "film": "BaWO4", "fit": 1}, "method": "One abrupt interface between two stoichiometric slabs in vacuum, at 0 K, with the film strained to the substrate. Indices are on the axes of each space group's standard setting. Each crystal was relaxed beforehand in r²SCAN+rVV10 in VASP. The learned potential PET-MAD ranked its faces and endings, and with D3 chose the arrangement, and but for magnetic metals and some other magnets set the film's thinning and inner displacements and each slab's far face, which DFT holds as they are. r²SCAN+rVV10 in our DFT code (PAW, 480 eV, dipole correction) relaxed up to 6 Å on each side of the interface, and the same atoms of each slab alone, for up to three pairs of endings. The values are those of the pair with the highest work of separation less the cost of its two cuts, which is the potential's less what the bare slabs gain in DFT. Band edges are those of the unstrained bulk crystals in HSE06, plus any spin–orbit shift, lined up by the atoms' potentials in each slab's middle, and followed to the interface along any field there. The spin–orbit shifts of Pb₂ZrTiO₆ are HSE06's own, on that build. They're how far the whole zone's edges move, against the mean potential, when the coupling is turned on. The spin–orbit shifts of BaWO₄ are from r²SCAN in VASP.", "check_against_measurements": {"summary": "The valence offsets were compared with published measurements on 103 pairs, whatever face was measured, and the conduction offsets on 40, many of them derived from measured gaps. They were 0.91 and 0.93 eV off (root mean square). Half of the valence offsets were within 0.38 eV, but 19 missed by over 1 eV, and the worst by 3.9 eV. Sorted afterwards, those with a face that is said to be made neutral by a partly filled plane, or with a warning of a field, did no better than predicting no change, and those with a gap of over 6 eV were about 1.2 eV off. The work and the dipole are unchecked. About a fifth of the library was added after this comparison: most of its magnets, ordered alloys and semimetals, every crystal of over 24 atoms, and those with Pr, Nd or a noble gas.", "properties": {"valence offset": {"bar": "missed, with a mean error in a change of 0.92 eV, against a bar of 0.35 and 1.76 for predicting no change", "least_change_taken_as_resolved": "0.95 eV"}, "conduction offset": {"bar": "missed, with a mean error in a change of 0.70 eV, against a bar of 0.35 and 1.42 for predicting no change", "least_change_taken_as_resolved": "0.95 eV"}}}, "known_limit": "Our DFT code often warns that a k-mesh, which is shifted off Γ, lacks the crystal's symmetry. For 107 bulk crystals with that warning, the HSE06 gaps were within 0.1 eV of VASP's. Its effect on the slabs is untested.", "warnings": ["Pb₂ZrTiO₆ is a small ordered cell, which stands for a crystal whose mixed atoms are usually disordered. Its gap and band edges may differ from a random one's by a few tenths of an eV.", "Nothing tests how far the two crystals would react in time, or whether this interface could be grown. Other faces, endings or oxygen contents can give very different values."], "caution": "Some of these results are doubtful; see the notes after them.", "substrate": {"formula": "Pb2ZrTiO6", "space_group": "I4mm", "lattice_lengths_A": [5.683, 5.683, 8.287], "face": "(110)", "cells_in_the_ending": 1, "outer_planes_before_relaxing": "ZrTiO₄, Pb₂O₂ at 2.0 Å", "on_the_relaxed_bare_face": "each element's outermost atom lies at a depth of 0.0 Å for O, 0.1 Å for Zr, 0.2 Å for Ti and 1.7 Å for Pb", "hse06_gap_eV": 3.11, "r2scan_rvv10_gap_without_spin_orbit_coupling_eV": 2.58, "spin_orbit_coupling_included": true, "bare_ionisation_energy_eV": 5.82, "bare_electron_affinity_eV": 2.71}, "film": {"formula": "BaWO4", "space_group": "I4_1/a", "lattice_lengths_A": [5.609, 5.609, 12.56], "face": "(001)", "cells_in_the_ending": 1, "outer_planes_before_relaxing": "O₂, BaW at 1.0 Å, O₂ at 2.0 Å", "on_the_relaxed_bare_face": "each element's outermost atom lies at a depth of 0.0 Å for O, 0.9 Å for Ba and 1.0 Å for W", "note": "The lattice lengths are the unstrained crystal's, and the bare levels the strained film's.", "hse06_gap_eV": 6.22, "r2scan_rvv10_gap_without_spin_orbit_coupling_eV": 5.19, "spin_orbit_coupling_included": true, "bare_ionisation_energy_eV": 7.99, "bare_electron_affinity_eV": 1.78}, "fit": "1 cell of BaWO₄(001) on 1 of Pb₂ZrTiO₆(110), with [010] along [1-11], in 33.3 Å² and 86 atoms; the film is strained by +4.5% and +1.3% in the plane and −4.3% along its normal", "values": {"valence_offset_eV": -2.69, "conduction_offset_eV": 0.41, "work_of_separation_J_per_m2": 1.23, "shortest_distance_across_A": 2.24, "interface_dipole_eV": -0.52, "alignment": "straddling (type I), with the lower conduction edge in Pb₂ZrTiO₆ and the higher valence edge in Pb₂ZrTiO₆"}, "standard_errors": {}, "definitions": {"valence_offset_eV": "The film's valence edge less the substrate's.", "conduction_offset_eV": "The film's conduction edge less the substrate's.", "work_of_separation_J_per_m2": "The energy to part the interface into two relaxed slabs, with the film still strained.", "shortest_distance_across_A": "The shortest distance between an atom of the substrate and one of the film.", "interface_dipole_eV": "How far joining raises the film's levels against the substrate's, from where a common vacuum level puts them."}, "search": ["the learned potential PET-MAD, with D3's dispersion, relaxed 32 placings of 2 pairs of endings, and has a work of separation of 1.30 J/m² for this one", "Pb₂ZrTiO₆ ends, before relaxing and in one cell of its face, in ZrTiO₄, Pb₂O₂ at 2.0 Å", "BaWO₄ ends, before relaxing and in one cell of its face, in O₂, BaW at 1.0 Å, O₂ at 2.0 Å", "Pb₂ZrTiO₆'s indices are on its ordered cell's axes, and its (110) is the (100) face of its parent perovskite"], "other_endings": ["in the same DFT with Pb₂ZrTiO₆ ending in Pb₂O₂, ZrTiO₄ at 2.1 Å, which ranks 0.67 J/m² behind: valence offset −2.14 eV, conduction offset +0.97 eV, dipole +0.26 eV and work of separation 0.56 J/m², with a bare ionisation energy of 5.60 eV for Pb₂ZrTiO₆ and O–Pb nearest across (its joined cell's furthest atom, of Pb, moved 0.57 Å; less sure, for a slab that may have changed form)"], "bonding": "shortest distance across 2.24 Å (O–Zr, the film's atom first); contacts within 1.17 times their covalent radii and 0.7 Å of both atoms' shortest: O–Zr 3.0 per nm² at 2.24 Å, O–Ti 3.0 per nm² at 2.29 Å, Ba–O 3.0 per nm² at 2.54 Å", "structure": {"cell_A": [[5.772, 0.0, 0.0], [-0.177, 5.769, 0.0], [0.0, 0.0, 50.4]], "symbols": "O Pb Pb O Zr Ti O O O O O Pb Pb O Zr Ti O O O O O Pb Pb O Zr Ti O O O O O Pb Pb O Zr Ti O O O O O Pb Pb O Zr Ti O O O O O O Ba W O O O O Ba W O O O O Ba W O O O O Ba W O O O O Ba W O O O O Ba W O O", "substrate_atoms": 50, "positions_from_the_learned_potential_A": [[4.8, 1.56, 6.63], [4.09, 3.87, 6.73], [1.29, 1.43, 6.66], [1.72, 3.7, 6.76], [4.5, 1.13, 8.62], [1.47, 4.09, 8.58], [3.43, 2.86, 8.68], [-0.03, 5.16, 8.52], [2.82, 5.53, 8.54], [0.63, 2.26, 8.72], [1.74, 3.92, 10.59], [1.43, 1.33, 10.74], [4.18, 4.1, 10.68], [4.72, 1.11, 10.71], [1.51, 4.14, 12.67], [4.49, 1.24, 12.67], [0.11, 5.5, 12.67], [3.18, 2.52, 12.67], [0.28, 2.45, 12.67], [3.16, 5.42, 12.67], [4.69, 1.05, 14.62], [4.25, 4.28, 14.68], [1.45, 1.39, 14.68], [1.72, 3.93, 14.74], [4.48, 1.25, 16.69], [1.52, 4.12, 16.69], [3.08, 2.61, 16.69], [0.2, 5.4, 16.69], [3.07, 5.33, 16.69], [0.36, 2.53, 16.69], [1.72, 3.93, 18.64], [1.45, 1.39, 18.7], [4.25, 4.28, 18.7], [4.69, 1.05, 18.76], [1.53, 4.12, 20.71], [4.45, 1.26, 20.7], [0.08, 5.44, 20.83], [3.17, 2.53, 20.59], [0.27, 2.43, 20.73], [3.13, 5.44, 20.59], [4.43, 1.08, 22.66], [4.4, 4.32, 22.75], [1.48, 1.36, 22.82], [1.85, 3.92, 22.76], [4.48, 1.26, 24.68], [1.52, 4.19, 24.57], [3.03, 2.55, 25.06], [0.19, 5.45, 24.35], [2.99, 5.34, 24.8], [0.26, 2.62, 24.47], [0.93, 1.44, 43.77], [5.02, 3.86, 43.77], [2.89, 5.54, 42.8], [0.09, 2.65, 42.8], [1.38, 3.49, 41.85], [4.57, 1.8, 41.85], [4.52, 4.74, 40.72], [1.44, 0.56, 40.72], [2.98, 2.65, 39.74], [0.0, 5.53, 39.73], [5.11, 1.0, 38.75], [0.84, 4.29, 38.75], [3.73, 4.3, 37.73], [2.23, 1.0, 37.73], [0.09, 2.65, 36.73], [2.89, 5.53, 36.74], [4.29, 0.59, 35.73], [1.66, 4.7, 35.73], [1.75, 1.82, 34.73], [4.2, 3.47, 34.73], [0.0, 5.53, 33.73], [2.98, 2.65, 33.72], [2.14, 3.88, 32.74], [3.81, 1.41, 32.74], [0.93, 1.41, 31.72], [5.03, 3.88, 31.72], [2.91, 5.53, 30.78], [0.09, 2.64, 30.74], [1.31, 3.47, 29.71], [4.64, 1.82, 29.72], [4.54, 4.66, 28.69], [1.48, 0.57, 28.7], [2.95, 2.67, 27.68], [0.05, 5.49, 27.76], [5.13, 0.95, 26.78], [0.91, 4.3, 26.75]], "relaxed_positions_A": [[4.8, 1.56, 6.63], [4.09, 3.87, 6.73], [1.29, 1.43, 6.66], [1.72, 3.7, 6.76], [4.5, 1.13, 8.62], [1.47, 4.09, 8.58], [3.43, 2.86, 8.68], [-0.03, 5.16, 8.52], [2.82, 5.53, 8.54], [0.63, 2.26, 8.72], [1.74, 3.92, 10.59], [1.43, 1.33, 10.74], [4.18, 4.1, 10.68], [4.72, 1.11, 10.71], [1.51, 4.14, 12.67], [4.49, 1.24, 12.67], [0.11, 5.5, 12.67], [3.18, 2.52, 12.67], [0.28, 2.45, 12.67], [3.16, 5.42, 12.67], [4.69, 1.05, 14.62], [4.25, 4.28, 14.68], [1.45, 1.39, 14.68], [1.72, 3.93, 14.74], [4.48, 1.25, 16.69], [1.52, 4.12, 16.69], [3.08, 2.61, 16.69], [0.2, 5.4, 16.69], [3.07, 5.33, 16.69], [0.36, 2.53, 16.69], [1.72, 3.93, 18.64], [1.45, 1.39, 18.7], [4.25, 4.28, 18.7], [4.69, 1.05, 18.76], [1.53, 4.12, 20.69], [4.45, 1.26, 20.69], [0.1, 5.47, 20.86], [3.16, 2.52, 20.6], [0.25, 2.45, 20.74], [3.14, 5.43, 20.61], [4.43, 1.09, 22.66], [4.38, 4.3, 22.74], [1.46, 1.34, 22.78], [1.86, 3.91, 22.76], [4.48, 1.23, 24.68], [1.5, 4.16, 24.57], [3.04, 2.54, 25.11], [0.2, 5.44, 24.36], [3.01, 5.32, 24.8], [0.27, 2.62, 24.49], [0.95, 1.45, 43.79], [5.03, 3.87, 43.79], [2.91, 5.54, 42.82], [0.11, 2.66, 42.82], [1.4, 3.5, 41.87], [4.58, 1.81, 41.87], [4.53, 4.75, 40.74], [1.45, 0.56, 40.74], [3.0, 2.65, 39.75], [0.02, 5.54, 39.75], [5.13, 1.01, 38.76], [0.86, 4.3, 38.77], [3.75, 4.3, 37.74], [2.25, 1.01, 37.74], [0.11, 2.65, 36.75], [2.91, 5.54, 36.76], [4.31, 0.6, 35.75], [1.68, 4.71, 35.75], [1.77, 1.83, 34.75], [4.22, 3.48, 34.75], [0.02, 5.54, 33.75], [2.99, 2.65, 33.74], [2.16, 3.89, 32.75], [3.83, 1.42, 32.76], [0.95, 1.42, 31.73], [5.04, 3.89, 31.73], [2.92, 5.54, 30.75], [0.11, 2.66, 30.75], [1.34, 3.48, 29.74], [4.66, 1.83, 29.74], [4.58, 4.67, 28.75], [1.49, 0.59, 28.73], [2.98, 2.69, 27.65], [0.06, 5.5, 27.79], [5.13, 0.94, 26.8], [0.91, 4.32, 26.77]], "largest_force_eV_per_A": 0.012}, "notes_on_the_results": {"warnings": ["In the slab of BaWO₄, the elements' potentials have shifted from the bulk's by amounts that differ by 0.29 eV, and their mean places its edges.", "In the joined cell, through much of the slab of BaWO₄, some distances between neighbours have changed by about 0.3 Å beyond any strain, so it may no longer have the structure that is named.", "The comparison with measurements had no search of the whole zone, and took every spin–orbit shift from r²SCAN, so it doesn't test how the edges of Pb₂ZrTiO₆ are found here."]}, "run_times": ["structure search with the learned potential PET-MAD and D3 (86 atoms): 207 s on 16 vCPUs (Intel Xeon).", "r²SCAN+rVV10 potentials and edges of a bulk crystal in our DFT code, 2 runs (10 to 12 atoms): 6 to 7 s each on 16 vCPUs (AMD EPYC).", "HSE06 band edges of a bulk crystal in our DFT code, 2 runs (10 to 12 atoms): 25 to 39 s each on 16 vCPUs (Intel Xeon).", "r²SCAN+rVV10 relaxation of a slab in our DFT code, 5 runs (36 to 86 atoms): 39 to 329 s each on 16 vCPUs (AMD EPYC).", "r²SCAN+rVV10 single point of a slab in our DFT code, 5 runs (36 to 86 atoms): 16 to 84 s each on 16 vCPUs (AMD EPYC).", "HSE06 band edges of Pb₂ZrTiO₆, at listed points and over the zone, in our DFT code (10 atoms): 21 s on 16 vCPUs (AMD EPYC).", "HSE06 band edges of Pb₂ZrTiO₆ over the zone, without and with spin–orbit coupling, each started from r²SCAN, in our DFT code (10 atoms): 351 s on 16 vCPUs (Intel Xeon).", "HSE06 band edges of BaWO₄, at listed points and over the zone, in our DFT code (12 atoms): 16 s on 16 vCPUs (AMD EPYC)."]}